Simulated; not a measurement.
{"series": "Adsorption of the methylaluminium chlorides on hydroxylated α-Al₂O₃(0001), with 15.3 bridging OH per nm², beyond DFT", "what_changes": "the number of Cl", "about": "These values are gathered from the members' own records, and the series may have further members that aren't given here. A pair of members is compared in the methods that have both. The methods disagree on it if two put it in opposite orders, each by more than any stated margin, and it's otherwise too close to tell if one is within that margin. Signs are counted likewise. A percentage is null where the mean size is within the margin. Agreement between methods doesn't show that they're right.", "quantities": [{"quantity": "adsorption energy, in eV", "methods_and_checks": ["Plane-wave PAW DFT, with one adsorbate in a periodic slab's cell. A learned potential proposed the poses, r²SCAN+rVV10 relaxed the best, and the other functionals took its lowest structure, which they relaxed again on metals and left as it was elsewhere, so another form may be lower in them. Each value is for the lowest structure found in which the adsorbate stays whole, counted from the clean slab and the free adsorbate, and is negative for binding. A member that reacted in every start, or in effect in its lowest structure, is missing. Reactions weren't searched for and no barrier was calculated, so a member with no remark on a lower product may be only metastable too. Members can also differ in their cell, as each one's coverage shows, and unlike surfaces in their slab's thickness and in how fully they're ended. The methods beyond DFT are single points on r²SCAN+rVV10's structures. The RPA takes the whole slab and PBEsol's orbitals, and rSE adds renormalised single excitations. A CCSD(T)-corrected value is RPA+rSE's on the slab, or failing that r²SCAN+rVV10's, plus CCSD(T)'s difference from it on a capped cluster."], "members": [{"member": "AlMe3", "note": "0.7 per nm²; Al bonded to the surface's O at 1.93 Å; counted from the monomer, though its vapour can be largely dimers; in r²SCAN+rVV10 its class is unchecked against measurements; in RPA+rSE its class is unchecked against measurements", "RPA+rSE": -1.57, "RPA": -1.37, "r²SCAN+rVV10": -1.71, "rev-vdW-DF2": -1.49, "RPBE-D3": -1.49, "HSE06-D3": -1.78, "ωB97M-V": -1.71}, {"member": "AlMe2Cl", "note": "0.7 per nm²; Al bonded to the surface's O at 1.90 Å, hydrogen-bonded; counted from the monomer, though its vapour can be largely dimers; in r²SCAN+rVV10 its class is unchecked against measurements; in RPA+rSE its class is unchecked against measurements", "RPA+rSE": -1.87, "RPA": -1.66, "r²SCAN+rVV10": -2.02, "rev-vdW-DF2": -1.8, "RPBE-D3": -1.77, "HSE06-D3": -2.12, "ωB97M-V": -2.01}, {"member": "AlCl3", "note": "0.7 per nm²; Al bonded to the surface's O at 2.01 Å, hydrogen-bonded; counted from the monomer, though its vapour can be largely dimers; in r²SCAN+rVV10 its class is unchecked against measurements; in RPA+rSE its class is unchecked against measurements", "RPA+rSE": -2.76, "RPA": -2.56, "r²SCAN+rVV10": -2.99, "rev-vdW-DF2": -2.7, "RPBE-D3": -2.48, "HSE06-D3": -3.2, "ωB97M-V": -2.98}], "agreement": {"margin": 0.05, "all methods": {"on_each_member's_sign": {"agree": 3, "disagree": 0}, "on_each_pair's_order": {"agree": 3, "disagree": 0}}, "RPA against RPA+rSE": {"on_each_member's_sign": {"agree": 3, "disagree": 0}, "on_each_pair's_order": {"agree": 3, "disagree": 0}, "mean_difference": 0.203, "mean_absolute_difference_as_percent_of_the_mean_size": 9.8, "mean_absolute_difference_in_changes_between_members_as_percent_of_their_mean_size": 0.8}, "r²SCAN+rVV10 against RPA+rSE": {"on_each_member's_sign": {"agree": 3, "disagree": 0}, "on_each_pair's_order": {"agree": 3, "disagree": 0}, "mean_difference": -0.173, "mean_absolute_difference_as_percent_of_the_mean_size": 8.4, "mean_absolute_difference_in_changes_between_members_as_percent_of_their_mean_size": 7.6}, "rev-vdW-DF2 against RPA+rSE": {"on_each_member's_sign": {"agree": 3, "disagree": 0}, "on_each_pair's_order": {"agree": 3, "disagree": 0}, "mean_difference": 0.07, "mean_absolute_difference_as_percent_of_the_mean_size": 3.4, "mean_absolute_difference_in_changes_between_members_as_percent_of_their_mean_size": 1.7}, "RPBE-D3 against RPA+rSE": {"on_each_member's_sign": {"agree": 3, "disagree": 0}, "on_each_pair's_order": {"agree": 3, "disagree": 0}, "mean_difference": 0.153, "mean_absolute_difference_as_percent_of_the_mean_size": 7.4, "mean_absolute_difference_in_changes_between_members_as_percent_of_their_mean_size": 16.8}, "HSE06-D3 against RPA+rSE": {"on_each_member's_sign": {"agree": 3, "disagree": 0}, "on_each_pair's_order": {"agree": 3, "disagree": 0}, "mean_difference": -0.3, "mean_absolute_difference_as_percent_of_the_mean_size": 14.5, "mean_absolute_difference_in_changes_between_members_as_percent_of_their_mean_size": 19.3}, "ωB97M-V against RPA+rSE": {"on_each_member's_sign": {"agree": 3, "disagree": 0}, "on_each_pair's_order": {"agree": 3, "disagree": 0}, "mean_difference": -0.167, "mean_absolute_difference_as_percent_of_the_mean_size": 8.1, "mean_absolute_difference_in_changes_between_members_as_percent_of_their_mean_size": 6.7}}}]}